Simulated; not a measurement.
{"material": "I4/mmm Y₂BiO₂(101) on P6₃mc AlN(11-20)", "family": "metals on semiconductors and insulators", "design": {"substrate": "AlN", "film": "Y2BiO2", "fit": 1}, "method": "One abrupt interface between two stoichiometric slabs in vacuum, at 0 K, with the film strained to the substrate. Indices are on the axes of each space group's standard setting. Each crystal was relaxed beforehand in r²SCAN+rVV10 in VASP. The learned potential PET-MAD ranked its faces and endings, and with D3 chose the arrangement, and but for magnetic metals and some other magnets set the film's thinning and inner displacements and each slab's far face, which DFT holds as they are. r²SCAN+rVV10 in our DFT code (PAW, 480 eV, dipole correction) relaxed up to 6 Å on each side of the interface, and the same atoms of each slab alone, for up to three pairs of endings. The values are those of the pair with the highest work of separation less the cost of its two cuts, which is the potential's less what the bare slabs gain in DFT. Band edges are those of the unstrained bulk crystals in HSE06, plus any spin–orbit shift from r²SCAN in VASP, lined up by the atoms' potentials in each slab's middle, and followed to the interface along any field there.", "check_against_measurements": {"summary": "The barriers were compared with published measurements on 249 pairs, whatever face was measured and with a pair's two barriers related by its measured gap, and were 0.45 eV off for electrons and 0.53 for holes (root mean square), with the largest misses on wide gaps. Their differences between two substrates under one metal beat predicting none, though for electrons only narrowly without the gaps of over 5 eV, but those between two metals on one substrate didn't: they were 0.44 eV off against 0.38, though 70% of those measured at 0.2 eV or more had the right sign. The works were compared with those of 62 pairs, mostly from liquid drops on ceramics or glass and then raised by 28% (the median by which the solid metals' calculated surface energies exceed their liquids' measured surface tensions), and were 0.76 J/m² too high on average, most of all on nitrides, SiC and diamond, and their differences were worse than predicting none (1.04 against 0.54 J/m²). The dipole is unchecked. Where two metals' barriers were calculated to differ by 0.65 eV or more, the measured difference was typically a third of that, so a ranking of metals is the calculation's, and may not hold in real contacts. The 25 electron barriers that were calculated at 0.6 eV or less, with 1.5 eV or more for holes, were 0.5 eV too low on average. About a fifth of the library was added after this comparison: most of its magnets, ordered alloys and semimetals, every crystal of over 24 atoms, and those with Pr, Nd or a noble gas. Eleven electron barriers with those metals, seven of them Cr's, were then 0.77 eV off, or 0.43 without Cr on BN, which was 2.2 eV too low. Three more were stopped unfinished.", "properties": {"electron barrier": {"bar": "missed, with an error in a change of substrate of 0.63 eV, against a bar of 0.40 and 1.31 for predicting no change", "least_change_taken_as_resolved": "0.65 eV"}, "hole barrier": {"bar": "missed, with an error in a change of substrate of 0.80 eV, against a bar of 0.40 and 1.71 for predicting no change", "least_change_taken_as_resolved": "0.8 eV"}}, "failed": {"a barrier's change between two metals on one substrate": "an error of 0.44 eV, against a bar of 0.40 and 0.38 for predicting no change", "work of separation": "an error in a change of 1.04 J/m², against a bar of 0.45 and 0.54 for predicting no change"}}, "known_limit": "Against measurements of liquid metals on crystals with a gap, this method's works of separation did worse than predicting no change. They are those of ideal, clean faces, and can be many times the measured ones, above all on diamond, SiC and nitrides.", "warnings": ["Nothing tests how far the two crystals would react in time, or whether this interface could be grown. Other faces, endings or oxygen contents can give very different values."], "caution": "Some of these results are doubtful; see the notes after them.", "substrate": {"formula": "AlN", "space_group": "P6_3mc", "lattice_lengths_A": [3.102, 3.102, 4.972], "face": "(11-20)", "cells_in_the_ending": 1, "outer_planes_before_relaxing": "Al₂N₂, Al₂N₂ at 1.6 Å", "on_the_relaxed_bare_face": "each element's outermost atom lies at a depth of 0.0 Å for N and 0.2 Å for Al", "hse06_gap_eV": 5.64, "r2scan_rvv10_gap_without_spin_orbit_coupling_eV": 4.88, "spin_orbit_coupling_included": false, "bare_ionisation_energy_eV": 6.85, "bare_electron_affinity_eV": 1.2}, "film": {"formula": "Y2BiO2", "space_group": "I4/mmm", "lattice_lengths_A": [3.855, 3.855, 13.401], "face": "(101)", "cells_in_the_ending": 1, "outer_planes_before_relaxing": "O, Y at 0.3 Å, Y at 1.5 Å, O at 1.9 Å", "on_the_relaxed_bare_face": "each element's outermost atom lies at a depth of 0.0 Å for O, 0.5 Å for Y and 2.5 Å for Bi", "note": "The lattice lengths are the unstrained crystal's, and the bare levels the strained film's.", "bare_work_function_eV": 1.97}, "fit": "3 cells of Y₂BiO₂(101) on 3 of AlN(11-20), with [11-1] along [1-101], in 80.1 Å² and 204 atoms; the film is strained by +1.7% and −2.3% in the plane and +0.9% along its normal", "values": {"electron_barrier_eV": 2.35, "hole_barrier_eV": 3.29, "work_of_separation_J_per_m2": 1.79, "shortest_distance_across_A": 1.76, "interface_dipole_eV": -1.58}, "standard_errors": {}, "definitions": {"electron_barrier_eV": "The substrate's conduction edge less the Fermi level.", "hole_barrier_eV": "The Fermi level less the substrate's valence edge.", "work_of_separation_J_per_m2": "The energy to part the interface into two relaxed slabs, with the film still strained.", "shortest_distance_across_A": "The shortest distance between an atom of the substrate and one of the film.", "interface_dipole_eV": "How far joining raises the film's levels against the substrate's, from where a common vacuum level puts them."}, "search": ["the learned potential PET-MAD, with D3's dispersion, relaxed 48 placings of 3 pairs of endings, and has a work of separation of 1.92 J/m² for this one", "AlN ends, before relaxing and in one cell of its face, in Al₂N₂, Al₂N₂ at 1.6 Å", "Y₂BiO₂ ends, before relaxing and in one cell of its face, in O, Y at 0.3 Å, Y at 1.5 Å, O at 1.9 Å"], "other_endings": ["in the same DFT with Y₂BiO₂ ending in Y, O at 0.3 Å, Bi at 1.2 Å, O at 2.2 Å, which ranks 0.20 J/m² behind: electron barrier 3.38 eV, hole barrier 2.26 eV, dipole −1.82 eV and work of separation 1.67 J/m², with a bare work function of 2.76 eV for Y₂BiO₂ and O–Al nearest across (its joined cell's furthest atom, of O, moved 1.88 Å; less sure, for a rearranged joined cell)", "in the same DFT with Y₂BiO₂ ending in Bi, O at 0.9 Å, Y at 1.2 Å, Y at 2.5 Å, which ranks 0.31 J/m² behind: electron barrier 3.14 eV, hole barrier 2.50 eV, dipole −0.61 eV and work of separation 1.47 J/m², with a bare work function of 3.74 eV for Y₂BiO₂ and O–Al nearest across (its joined cell's furthest atom, of Bi, moved 1.31 Å; less sure, for a rearranged joined cell)"], "bonding": "shortest distance across 1.76 Å (O–Al, the film's atom first); contacts within 1.17 times their covalent radii and 0.7 Å of both atoms' shortest: O–Al 3.7 per nm² at 1.76–1.81 Å, Y–N 3.7 per nm² at 2.30–2.43 Å", "structure": {"cell_A": [[4.972, 5.372, 0.0], [-9.944, 5.372, 0.0], [0.0, 0.0, 46.08]], "symbols": "Al Al N N Al Al N N Al Al N N Al Al N N Al Al N N Al Al N N Al Al N N Al Al N N Al Al N N Al Al N N Al Al N N Al Al N N Al Al N N Al Al N N Al Al N N Al Al N N Al Al N N Al Al N N Al Al N N Al Al N N Al Al N N Al Al N N Al Al N N Al Al N N Al Al N N Al Al N N Al Al N N Al Al N N Al Al N N Al Al N N Al Al N N Al Al N N Al Al N N Al Al N N Al Al N N Al Al N N Bi O Y Y O Bi O Y Y O Bi O Y Y O Bi O Y Y O Bi O Y Y O Bi O Y Y O Bi O Y Y O Bi O Y Y O Bi O Y Y O Bi O Y Y O Bi O Y Y O Bi O Y Y O", "substrate_atoms": 144, "positions_from_the_learned_potential_A": [[-0.1, 6.11, 7.22], [-7.56, 4.64, 7.22], [-1.86, 6.27, 7.05], [-4.35, 9.85, 7.05], [-4.97, 3.57, 8.53], [-2.48, 7.18, 8.53], [-1.89, 8.95, 8.57], [-4.38, 7.16, 8.57], [-0.01, 6.26, 10.15], [-7.47, 4.48, 10.14], [-1.91, 6.28, 10.13], [-4.39, 9.84, 10.13], [-4.98, 3.58, 11.68], [-2.49, 7.17, 11.68], [-1.9, 8.95, 11.68], [-4.39, 7.16, 11.68], [-0.01, 6.27, 13.23], [-7.47, 4.48, 13.23], [-1.91, 6.27, 13.23], [-4.39, 9.85, 13.23], [-4.98, 3.58, 14.78], [-2.49, 7.16, 14.78], [-1.91, 8.95, 14.78], [-4.39, 7.16, 14.78], [-0.01, 6.27, 16.33], [-7.47, 4.48, 16.33], [-1.91, 6.27, 16.33], [-4.39, 9.85, 16.33], [-4.98, 3.58, 17.88], [-2.49, 7.16, 17.88], [-1.91, 8.95, 17.88], [-4.39, 7.16, 17.88], [-0.01, 6.27, 19.42], [-7.47, 4.48, 19.42], [-1.9, 6.26, 19.42], [-4.39, 9.85, 19.45], [-4.99, 3.58, 20.96], [-2.49, 7.17, 20.93], [-1.92, 8.96, 20.99], [-4.4, 7.15, 21.02], [0.03, 6.3, 22.57], [-7.48, 4.48, 22.54], [-1.87, 6.28, 22.5], [-4.41, 9.81, 22.6], [-4.97, 3.55, 23.99], [-2.6, 7.3, 23.8], [-1.89, 8.92, 24.06], [-4.34, 7.08, 24.16], [-5.07, 6.11, 7.22], [2.38, 4.64, 7.22], [-6.84, 6.27, 7.05], [0.62, 4.48, 7.05], [-4.97, 8.94, 8.53], [-7.46, 7.18, 8.53], [3.08, 3.58, 8.57], [0.59, 1.79, 8.57], [-4.98, 6.26, 10.15], [2.48, 4.48, 10.14], [-6.88, 6.28, 10.13], [0.58, 4.47, 10.13], [-4.98, 8.95, 11.68], [-7.47, 7.17, 11.68], [3.07, 3.58, 11.68], [0.58, 1.79, 11.68], [-4.98, 6.27, 13.23], [2.48, 4.48, 13.23], [-6.88, 6.27, 13.23], [0.58, 4.48, 13.23], [-4.98, 8.95, 14.78], [-7.47, 7.16, 14.78], [3.07, 3.58, 14.78], [0.58, 1.79, 14.78], [-4.98, 6.27, 16.33], [2.48, 4.48, 16.33], [-6.88, 6.27, 16.33], [0.58, 4.48, 16.33], [-4.98, 8.95, 17.88], [-7.47, 7.16, 17.88], [3.07, 3.58, 17.88], [0.58, 1.79, 17.88], [-4.98, 6.27, 19.43], [2.48, 4.47, 19.43], [-6.88, 6.27, 19.44], [0.59, 4.48, 19.42], [-5.0, 8.93, 20.96], [-7.47, 7.16, 20.98], [3.06, 3.57, 21.01], [0.58, 1.78, 20.97], [-5.01, 6.23, 22.57], [2.48, 4.45, 22.6], [-6.91, 6.26, 22.58], [0.6, 4.51, 22.51], [-5.13, 8.69, 23.91], [-7.63, 7.17, 24.05], [3.05, 3.5, 24.17], [0.46, 1.81, 24.0], [-0.1, 0.73, 7.22], [-2.59, 4.64, 7.22], [3.11, 6.27, 7.05], [-4.35, 4.48, 7.05], [0.0, 3.57, 8.53], [-2.48, 1.8, 8.53], [-1.89, 3.58, 8.57], [0.59, 7.16, 8.57], [-0.01, 0.89, 10.15], [-2.49, 4.48, 10.14], [3.06, 6.28, 10.13], [-4.39, 4.47, 10.13], [-0.01, 3.58, 11.68], [-2.49, 1.79, 11.68], [-1.9, 3.58, 11.68], [0.58, 7.16, 11.68], [-0.01, 0.9, 13.23], [-2.49, 4.48, 13.23], [3.07, 6.27, 13.23], [-4.39, 4.48, 13.23], [-0.01, 3.58, 14.78], [-2.49, 1.79, 14.78], [-1.91, 3.58, 14.78], [0.58, 7.16, 14.78], [-0.01, 0.9, 16.33], [-2.49, 4.48, 16.33], [3.07, 6.27, 16.33], [-4.39, 4.48, 16.33], [-0.01, 3.58, 17.88], [-2.49, 1.79, 17.88], [-1.91, 3.58, 17.88], [0.58, 7.16, 17.88], [-0.01, 0.89, 19.41], [-2.5, 4.48, 19.41], [3.07, 6.26, 19.42], [-4.39, 4.48, 19.43], [-0.01, 3.58, 20.93], [-2.51, 1.79, 20.94], [-1.9, 3.58, 20.98], [0.58, 7.17, 20.98], [-0.05, 0.86, 22.48], [-2.51, 4.51, 22.52], [3.05, 6.23, 22.48], [-4.4, 4.49, 22.51], [-0.18, 3.47, 23.75], [-2.46, 1.88, 23.92], [-1.92, 3.67, 24.05], [0.64, 7.21, 24.1], [-7.78, 6.46, 39.03], [-4.52, 8.6, 38.87], [4.24, 5.0, 38.57], [1.42, 3.74, 37.22], [-6.34, 9.2, 36.87], [-8.17, 5.73, 35.99], [1.65, 4.16, 35.02], [3.83, 4.24, 34.69], [0.88, 2.74, 33.47], [-6.88, 8.19, 33.15], [-8.67, 4.78, 32.23], [1.13, 3.18, 31.3], [-6.62, 8.62, 30.98], [0.35, 1.71, 29.79], [-7.43, 7.17, 29.39], [-4.36, 9.11, 28.19], [0.54, 2.24, 27.4], [-7.13, 7.69, 27.27], [-0.07, 0.72, 25.98], [-7.65, 6.26, 25.61], [-1.15, 2.88, 39.03], [2.11, 5.02, 38.87], [0.92, 6.79, 38.57], [-1.89, 5.53, 37.22], [0.29, 5.61, 36.87], [-1.54, 2.15, 35.99], [-1.66, 5.95, 35.02], [0.51, 6.03, 34.69], [-2.43, 4.53, 33.47], [-0.25, 4.6, 33.15], [-2.04, 1.2, 32.23], [-2.18, 4.97, 31.3], [0.01, 5.04, 30.98], [-2.99, 3.51, 29.82], [-0.8, 3.57, 29.45], [2.39, 5.43, 28.51], [-2.71, 3.85, 27.52], [-0.55, 4.12, 27.42], [-3.74, 2.24, 26.39], [-2.0, 1.32, 25.53], [-4.47, 4.67, 39.03], [-1.21, 6.81, 38.87], [-2.39, 8.58, 38.57], [-5.21, 7.32, 37.22], [-3.02, 7.4, 36.87], [-4.86, 3.94, 35.99], [-4.98, 7.74, 35.02], [-2.8, 7.82, 34.69], [-5.75, 6.32, 33.47], [-3.56, 6.4, 33.15], [-5.35, 2.99, 32.23], [-5.49, 6.76, 31.3], [-3.31, 6.83, 30.98], [-6.25, 5.32, 29.78], [-4.07, 5.37, 29.37], [-1.18, 7.29, 28.39], [-5.99, 5.79, 27.59], [-3.89, 5.72, 27.13], [-6.87, 4.31, 26.21], [-4.72, 4.18, 25.68]], "relaxed_positions_A": [[-0.1, 6.11, 7.22], [-7.56, 4.64, 7.22], [-1.86, 6.27, 7.05], [-4.35, 9.85, 7.05], [-4.97, 3.57, 8.53], [-2.48, 7.18, 8.53], [-1.89, 8.95, 8.57], [-4.38, 7.16, 8.57], [-0.01, 6.26, 10.15], [-7.47, 4.48, 10.14], [-1.91, 6.28, 10.13], [-4.39, 9.84, 10.13], [-4.98, 3.58, 11.68], [-2.49, 7.17, 11.68], [-1.9, 8.95, 11.68], [-4.39, 7.16, 11.68], [-0.01, 6.27, 13.23], [-7.47, 4.48, 13.23], [-1.91, 6.27, 13.23], [-4.39, 9.85, 13.23], [-4.98, 3.58, 14.78], [-2.49, 7.16, 14.78], [-1.91, 8.95, 14.78], [-4.39, 7.16, 14.78], [-0.01, 6.27, 16.33], [-7.47, 4.48, 16.33], [-1.91, 6.27, 16.33], [-4.39, 9.85, 16.33], [-4.98, 3.58, 17.88], [-2.49, 7.16, 17.88], [-1.91, 8.95, 17.88], [-4.39, 7.16, 17.88], [-0.0, 6.27, 19.44], [-7.47, 4.48, 19.44], [-1.9, 6.27, 19.43], [-4.4, 9.84, 19.44], [-4.98, 3.59, 20.98], [-2.49, 7.17, 20.96], [-1.92, 8.96, 20.99], [-4.4, 7.15, 21.01], [0.04, 6.31, 22.59], [-7.47, 4.47, 22.57], [-1.86, 6.29, 22.52], [-4.4, 9.81, 22.59], [-4.96, 3.56, 24.04], [-2.56, 7.26, 23.89], [-1.87, 8.92, 24.06], [-4.33, 7.09, 24.15], [-5.07, 6.11, 7.22], [2.38, 4.64, 7.22], [-6.84, 6.27, 7.05], [0.62, 4.48, 7.05], [-4.97, 8.94, 8.53], [-7.46, 7.18, 8.53], [3.08, 3.58, 8.57], [0.59, 1.79, 8.57], [-4.98, 6.26, 10.15], [2.48, 4.48, 10.14], [-6.88, 6.28, 10.13], [0.58, 4.47, 10.13], [-4.98, 8.95, 11.68], [-7.47, 7.17, 11.68], [3.07, 3.58, 11.68], [0.58, 1.79, 11.68], [-4.98, 6.27, 13.23], [2.48, 4.48, 13.23], [-6.88, 6.27, 13.23], [0.58, 4.48, 13.23], [-4.98, 8.95, 14.78], [-7.47, 7.16, 14.78], [3.07, 3.58, 14.78], [0.58, 1.79, 14.78], [-4.98, 6.27, 16.33], [2.48, 4.48, 16.33], [-6.88, 6.27, 16.33], [0.58, 4.48, 16.33], [-4.98, 8.95, 17.88], [-7.47, 7.16, 17.88], [3.07, 3.58, 17.88], [0.58, 1.79, 17.88], [-4.98, 6.27, 19.44], [2.49, 4.47, 19.44], [-6.88, 6.27, 19.44], [0.59, 4.48, 19.42], [-4.99, 8.93, 21.0], [-7.46, 7.16, 21.0], [3.07, 3.58, 21.0], [0.58, 1.79, 20.97], [-5.0, 6.25, 22.6], [2.51, 4.45, 22.61], [-6.9, 6.25, 22.57], [0.62, 4.51, 22.5], [-5.06, 8.77, 24.06], [-7.59, 7.17, 24.08], [3.07, 3.5, 24.12], [0.49, 1.82, 24.01], [-0.1, 0.73, 7.22], [-2.59, 4.64, 7.22], [3.11, 6.27, 7.05], [-4.35, 4.48, 7.05], [0.0, 3.57, 8.53], [-2.48, 1.8, 8.53], [-1.89, 3.58, 8.57], [0.59, 7.16, 8.57], [-0.01, 0.89, 10.15], [-2.49, 4.48, 10.14], [3.06, 6.28, 10.13], [-4.39, 4.47, 10.13], [-0.01, 3.58, 11.68], [-2.49, 1.79, 11.68], [-1.9, 3.58, 11.68], [0.58, 7.16, 11.68], [-0.01, 0.9, 13.23], [-2.49, 4.48, 13.23], [3.07, 6.27, 13.23], [-4.39, 4.48, 13.23], [-0.01, 3.58, 14.78], [-2.49, 1.79, 14.78], [-1.91, 3.58, 14.78], [0.58, 7.16, 14.78], [-0.01, 0.9, 16.33], [-2.49, 4.48, 16.33], [3.07, 6.27, 16.33], [-4.39, 4.48, 16.33], [-0.01, 3.58, 17.88], [-2.49, 1.79, 17.88], [-1.91, 3.58, 17.88], [0.58, 7.16, 17.88], [-0.01, 0.89, 19.43], [-2.5, 4.48, 19.43], [3.07, 6.27, 19.42], [-4.39, 4.48, 19.43], [0.0, 3.59, 20.95], [-2.49, 1.79, 20.96], [-1.9, 3.59, 20.98], [0.58, 7.17, 20.98], [-0.02, 0.86, 22.51], [-2.5, 4.52, 22.55], [3.07, 6.24, 22.49], [-4.39, 4.49, 22.53], [-0.13, 3.49, 23.79], [-2.44, 1.89, 23.95], [-1.88, 3.67, 24.05], [0.67, 7.21, 24.1], [-7.81, 6.41, 39.09], [-4.55, 8.54, 38.94], [4.21, 4.95, 38.64], [1.4, 3.69, 37.28], [-6.36, 9.14, 36.94], [-8.2, 5.67, 36.06], [1.62, 4.11, 35.08], [3.8, 4.18, 34.75], [0.85, 2.68, 33.54], [-6.9, 8.13, 33.22], [-8.7, 4.73, 32.29], [1.11, 3.12, 31.36], [-6.65, 8.57, 31.05], [0.33, 1.68, 29.83], [-7.45, 7.13, 29.46], [-4.34, 9.11, 28.28], [0.56, 2.26, 27.47], [-7.12, 7.68, 27.36], [-0.04, 0.74, 26.03], [-7.61, 6.3, 25.64], [-1.18, 2.83, 39.09], [2.08, 4.96, 38.94], [0.89, 6.74, 38.64], [-1.92, 5.48, 37.28], [0.27, 5.56, 36.94], [-1.57, 2.09, 36.06], [-1.69, 5.9, 35.08], [0.49, 5.97, 34.75], [-2.46, 4.47, 33.54], [-0.27, 4.55, 33.22], [-2.07, 1.15, 32.29], [-2.21, 4.91, 31.36], [-0.02, 4.99, 31.05], [-3.0, 3.45, 29.88], [-0.82, 3.53, 29.51], [2.32, 5.44, 28.62], [-2.72, 3.81, 27.58], [-0.57, 4.11, 27.5], [-3.74, 2.19, 26.44], [-1.98, 1.34, 25.56], [-4.5, 4.62, 39.09], [-1.24, 6.75, 38.94], [-2.42, 8.53, 38.64], [-5.23, 7.27, 37.28], [-3.05, 7.35, 36.94], [-4.88, 3.88, 36.06], [-5.0, 7.69, 35.08], [-2.83, 7.76, 34.75], [-5.77, 6.26, 33.54], [-3.59, 6.34, 33.22], [-5.38, 2.94, 32.29], [-5.52, 6.7, 31.36], [-3.33, 6.78, 31.05], [-6.28, 5.27, 29.84], [-4.11, 5.31, 29.44], [-1.19, 7.23, 28.39], [-6.02, 5.76, 27.65], [-3.91, 5.67, 27.23], [-6.91, 4.3, 26.24], [-4.73, 4.15, 25.73]], "largest_force_eV_per_A": 0.066}, "notes_on_the_results": {"warnings": ["The joined cell has rearranged, moving an atom of O in Y₂BiO₂ by 1.5 Å, and another search could end elsewhere."]}, "run_times": ["structure search with the learned potential PET-MAD and D3 (204 atoms): 734 s on 16 vCPUs (AMD EPYC).", "r²SCAN+rVV10 potentials and edges of a bulk crystal in our DFT code (4 atoms): 4 s on 16 vCPUs (AMD EPYC).", "HSE06 band edges of a bulk crystal in our DFT code (4 atoms): 8 s on 16 vCPUs (Intel Xeon).", "r²SCAN+rVV10 relaxation of a slab in our DFT code, 7 runs (60 to 204 atoms): 43 to 639 s each on 16 vCPUs (AMD EPYC).", "r²SCAN+rVV10 single point of a slab in our DFT code, 3 runs (204 atoms): 247 to 366 s each on 60 vCPUs (AMD EPYC, Intel Xeon).", "r²SCAN+rVV10 single point of a slab in our DFT code, 4 runs (60 to 144 atoms): 95 to 194 s each on 16 vCPUs (AMD EPYC, Intel Xeon)."]}